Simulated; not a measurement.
{"property": "how strain changes a point defect's energies", "host": "α-Al2O3", "formula": "Al2O3", "defect": "Cl on a site of O paired with Hf on a site of Al", "symbol": "Cl_O–Hf_Al", "method": "Plane-wave PAW DFT, in a supercell of 190 sites with one k-point away from Γ, Gaussian smearing of 0.01 eV and no symmetry, at 0 K and without vibrations, dispersion or spin–orbit coupling. Each charge starts from its own lowest site, structure and spin, which a search of many sites, rebonded shapes and random moves had found in r²SCAN and HSE06, without strain and with an older build. HSE06 relaxed the atoms to 0.005 eV/Å without strain, and to 0.01 at each strain of the series. DD-r²SCAN and r²SCAN each moved the atoms again, without strain. Each method has its own lattice and elastic constants, and its cutoff's middle is 510 eV in HSE06, 570 eV in DD-r²SCAN and 570 eV in r²SCAN. DD-r²SCAN is a dielectric-dependent global hybrid on r²SCAN, whose 32.2% of exact exchange is the inverse of r²SCAN's optical permittivity. G₀W₀ gives only the slope of the host's gap, on r²SCAN's orbitals and lattice and among 4×4×4 k-points. Each relaxed cell was searched for lower electronic states, with an open shell's net spin held. A strained one starts from the unstrained structure and magnetic order, so another form may come lower under strain. Dipoles come from the stress less the perfect supercell's, averaged over the defect's own symmetry. Charged formation energies have Kumagai and Oba's correction, with r²SCAN's static permittivity and its slope in the strain. Their dipoles take the band edge's own slope, in place of the program's estimated offset.", "known_error": "Against measurements, and as a share of their mean size, HSE06 missed the volumes of 12 dopants in Si, Ge, GaAs and diamond by 20% on average, the pressure shifts of 16 levels in Si, Ge, GaAs and InP by 19%, and the traceless dipoles of 6 defects in Si and diamond by 26%, with every clear sign right. Most of those levels' shifts are largely the band's own. No other host was checked, and so no oxide or nitride.", "definitions": "Strain and stress are positive in tension. The conventional cell's a lies along x and its b in the plane of x and y, and tensors are listed as xx, yy, zz, yz, xz and xy. The elastic dipole is minus the formation energy's slope in the strain, with the atoms' chemical potentials fixed. The relaxation volume is that energy's slope in the pressure, where 1 Å³ is 6.24 meV/GPa. It's the crystal's change of volume at a fixed number of sites. An atom's listed neighbours are only its nearest, and may leave out bonds that are over about a tenth longer. A charged defect's values depend on where its electrons go, and have the Fermi level tied to the valence band's top unless they name the conduction band. Where a strain splits either edge, dipoles and slopes take its mean, while the series takes the highest valence state and the lowest conduction one. Under biaxial strain the crystal is a film on the named plane with a free face, and under uniaxial stress a bar along the named direction with free sides, both by linear elasticity. Slopes are for the printed orientation under each equivalent plane or direction. The series takes at each sign the one that lowers the energy most, as if the defect could turn. Each charge is oriented and turned by itself, so the difference of two charges' printed slopes needn't be a level's. The values hold only for the printed form and its copies under the host's symmetry. Any form on an unlike site or along an unlike bond wasn't strained, though it can lie close in energy and have slopes of the other sign.", "notes": ["At the charge +2: In the search this pair lay above its separated parts at every Fermi level, so it isn't bound, and would last only while they can't move.", "By the search it can also take the charge -3, -2 and 0, at which it wasn't strained.", "All the methods share a supercell and k-point that needn't have the host's symmetry. Where an unpaired electron has nearly equal orbitals to choose from, that can pick one or turn the dipole."], "host_crystal": {"space_group": "R-3c", "a_b_c_Å": {"HSE06": [4.753, 4.753, 12.98], "DD-r²SCAN": [4.719, 4.719, 12.89], "r²SCAN": [4.759, 4.759, 12.996]}, "volume_per_atom_Å3": {"HSE06": 8.46, "DD-r²SCAN": 8.29, "r²SCAN": 8.5}, "bulk_modulus_GPa": {"HSE06": 258, "DD-r²SCAN": 277, "r²SCAN": 255}, "elastic_constants_in_HSE06_GPa": {"C11": 500, "C12": 166, "C13": 121, "C14": 21, "C24": -21, "C33": 503, "C44": 150, "C56": 21, "C66": 167}, "band_gap_eV": {"HSE06": 8.17, "DD-r²SCAN": 10.51, "r²SCAN": 7.15}, "gap_under_pressure_meV_per_GPa": {"HSE06": 51.3, "DD-r²SCAN": 50.2, "r²SCAN": 49.6, "G₀W₀": 56.8}, "dipole_to_add_per_unit_charge_for_the_conduction_band_in_HSE06_eV": [17.6, 17.6, 5.3, 0.0, 0.0, 0.0]}, "states": [{"charge": 2, "net_spin_μB": 0, "structure_in_HSE06": {"point_group_within_0.1_Å": "1", "in_words": "One Cl has 3 Al at 2.14 to 2.27 Å and 1 Hf at 2.43 Å, and lies 0.21 Å from a site of O, which in the perfect crystal has 4 neighbours at a mean 1.91 Å. One Hf has 5 O at 1.91 to 2.19 Å and 1 Cl at 2.43 Å, and lies 0.32 Å from a site of Al, which in the perfect crystal has 6 neighbours at a mean 1.91 Å. The host's other largest moves are Al by 0.41 Å and Al by 0.36 Å.", "nearest_atoms_Å": ["Hf -0.89 0.00 -0.83", "Cl 0.89 0.00 0.83", "O -2.70 0.03 -1.44", "O 0.07 -1.64 -1.39", "O 0.28 1.49 -1.44", "O -1.54 1.21 0.78", "Al 1.81 -1.69 1.78", "Al 1.86 1.60 -0.23", "O -1.47 -1.33 0.81", "Al -0.86 -0.10 2.27"]}, "Bader_charges_and_volumes_in_HSE06": "Cl -0.86 e and 16.0 Å³; Hf +2.69 e and 9.4 Å³; the perfect host's Al +2.59 e and 3.1 Å³; the perfect host's O -1.72 e and 12.0 Å³", "elastic_dipole_eV": {"HSE06": [32.4, 29.2, 40.8, -7.6, -0.2, -0.3], "DD-r²SCAN": [34.8, 31.3, 42.4, -8.1, -0.3, -0.2], "r²SCAN": [32.4, 29.2, 40.9, -7.6, -0.2, -0.2]}, "relaxation_volume_Å3": {"HSE06": 21.4, "DD-r²SCAN": 21.1, "r²SCAN": 21.6}, "relaxation_volume_with_the_Fermi_level_at_the_conduction_band_Å3": {"HSE06": 37.8, "DD-r²SCAN": 37.2, "r²SCAN": 37.5}, "slopes_of_the_formation_energy": {"meV_per_%_of_biaxial_strain": {"(0 0 1)": {"HSE06": -419, "DD-r²SCAN": -456, "r²SCAN": -423}}, "meV_per_%_of_strain_under_uniaxial_stress": {"[1 0 0]": {"HSE06": -182, "DD-r²SCAN": -199, "r²SCAN": -185}, "[0 1 0]": {"HSE06": -132, "DD-r²SCAN": -144, "r²SCAN": -133}, "[1 1 0]": {"HSE06": -127, "DD-r²SCAN": -140, "r²SCAN": -130}}}}, {"charge": 1, "net_spin_μB": 1, "structure_in_HSE06": {"point_group_within_0.04_Å": "1", "in_words": "One Hf has 5 O at 2.00 to 2.23 Å, 1 Cl at 2.37 Å and 1 Al at 2.84 Å, and lies 0.27 Å from a site of Al, which in the perfect crystal has 6 neighbours at a mean 1.91 Å. One Cl has 3 Al at 2.12 to 2.26 Å and 1 Hf at 2.37 Å, and lies 0.21 Å from a site of O, which in the perfect crystal has 4 neighbours at a mean 1.91 Å. The host's other largest moves are Al by 0.40 Å, Al by 0.36 Å and O by 0.32 Å. The largest moments, in μB, are 0.63 on Hf.", "nearest_atoms_Å": ["Cl -0.46 -0.73 0.81", "Hf 0.46 0.73 -0.81", "O 1.17 -1.01 -1.51", "O 1.41 2.38 -1.44", "O -1.51 0.84 -1.46", "Al -2.36 -0.68 1.75", "Al 0.46 -2.36 -0.26", "O 1.88 0.82 0.83", "O -0.41 1.99 0.80", "Al 0.37 0.85 2.21", "Al 2.78 2.17 -0.07"]}, "Bader_charges_and_volumes_in_HSE06": "Hf +2.20 e and 10.9 Å³; Cl -0.92 e and 16.1 Å³", "elastic_dipole_eV": {"HSE06": [35.2, 34.7, 36.3, 4.7, -5.5, 1.3], "DD-r²SCAN": [37.7, 37.4, 38.1, 4.9, -5.9, 1.4], "r²SCAN": [35.3, 34.6, 35.7, 4.6, -5.5, 1.4]}, "relaxation_volume_Å3": {"HSE06": 22.0, "DD-r²SCAN": 21.9, "r²SCAN": 22.1}, "relaxation_volume_with_the_Fermi_level_at_the_conduction_band_Å3": {"HSE06": 30.2, "DD-r²SCAN": 29.9, "r²SCAN": 30.1}, "slopes_of_the_formation_energy": {"meV_per_%_of_biaxial_strain": {"(0 0 1)": {"HSE06": -524, "DD-r²SCAN": -567, "r²SCAN": -531}}, "meV_per_%_of_strain_under_uniaxial_stress": {"[1 0 0]": {"HSE06": -178, "DD-r²SCAN": -192, "r²SCAN": -183}, "[0 1 0]": {"HSE06": -162, "DD-r²SCAN": -179, "r²SCAN": -165}, "[1 1 0]": {"HSE06": -210, "DD-r²SCAN": -228, "r²SCAN": -214}}}}], "levels": [{"transition": "(+2/+1)", "above_the_valence_band_eV": {"HSE06": 6.04, "DD-r²SCAN": 7.1, "r²SCAN": 5.26}, "growth_of_its_distance_from_the_valence_band_meV_per_GPa": {"HSE06": 4, "DD-r²SCAN": 5, "r²SCAN": 3}, "growth_of_its_distance_from_the_conduction_band_meV_per_GPa": {"HSE06": 47, "DD-r²SCAN": 45, "r²SCAN": 46}}], "agreement_of_the_methods": "Each of the defect's volumes and slopes has 3 methods. Of the 14 that aren't close to zero, they agree on every sign, and their range is a median 8% of the largest size. They agree on the order of the charges' volumes.", "series_in_HSE06": {"hydrostatic_pressure": {"volume_change_%": [-1.5, 0.0, 1.5], "pressure_GPa": [3.99, 0.0, -3.74], "band_gap_eV": [8.369, 8.17, 7.973], "charge_+2": {"change_in_formation_energy_meV": [517, 0, -505], "the_same_at_the_conduction_band_meV": [915, 0, -899], "mean_distance_from_Cl_to_its_3_nearest_Al_Å": [2.176, 2.188, 2.201], "mean_distance_from_Hf_to_its_4_nearest_O_Å": [1.993, 1.998, 2.003]}, "charge_+1": {"change_in_formation_energy_meV": [537, 0, -523], "the_same_at_the_conduction_band_meV": [736, 0, -720], "mean_distance_from_Hf_to_its_5_nearest_O_Å": [2.09, 2.097, 2.105], "mean_distance_from_Cl_to_its_3_nearest_Al_Å": [2.169, 2.181, 2.194]}, "(+2/+1)_above_the_valence_band_eV": [6.062, 6.042, 6.024]}, "biaxial_strain_on_(0 0 1)": {"strain_%": [-2.0, -1.0, 0.0, 1.0, 2.0], "stress_GPa": [-13.01, -6.29, 0.0, 5.88, 11.37], "volume_change_per_unit_strain": 1.52, "band_gap_eV": [8.594, 8.408, 8.17, 7.843, 7.519], "rise_of_the_valence_top_beyond_its_mean_slope_meV": [222, 88, 0, -2, -6], "charge_+2": {"change_in_formation_energy_meV": [1306, 599, 0, -413, -819], "the_same_at_the_conduction_band_meV": [2154, 1075, 0, -1067, -2121], "mean_distance_from_Cl_to_its_3_nearest_Al_Å": [2.163, 2.175, 2.188, 2.201, 2.215], "mean_distance_from_Hf_to_its_4_nearest_O_Å": [1.979, 1.988, 1.998, 2.008, 2.018]}, "charge_+1": {"change_in_formation_energy_meV": [1284, 615, 0, -519, -1032], "the_same_at_the_conduction_band_meV": [1708, 853, 0, -846, -1683], "mean_distance_from_Hf_to_its_5_nearest_O_Å": [2.075, 2.086, 2.097, 2.109, 2.119], "mean_distance_from_Cl_to_its_3_nearest_Al_Å": [2.155, 2.168, 2.181, 2.195, 2.209]}, "(+2/+1)_above_the_valence_band_eV": [6.02, 6.057, 6.042, 5.936, 5.829]}, "uniaxial_stress_along_[1 0 0]_unless_another_is_named": {"strain_%": [-1.0, 0.0, 1.0], "stress_GPa": [-4.3, 0.0, 4.23], "volume_change_per_unit_strain": 0.53, "band_gap_eV": [8.242, 8.17, 8.053], "rise_of_the_valence_top_beyond_its_mean_slope_meV": [40, 0, 0], "charge_+2": {"direction": ["[1 1 0]", null, "[1 0 0]"], "change_in_formation_energy_meV": [204, 0, -182], "the_same_at_the_conduction_band_meV": [348, 0, -416], "mean_distance_from_Cl_to_its_3_nearest_Al_Å": [2.182, 2.188, 2.194], "mean_distance_from_Hf_to_its_4_nearest_O_Å": [1.994, 1.998, 2.0]}, "charge_+1": {"direction": ["[0 1 0]", null, "[1 1 0]"], "change_in_formation_energy_meV": [201, 0, -210], "the_same_at_the_conduction_band_meV": [273, 0, -327], "mean_distance_from_Hf_to_its_5_nearest_O_Å": [2.09, 2.097, 2.1], "mean_distance_from_Cl_to_its_3_nearest_Al_Å": [2.175, 2.181, 2.187]}, "(+2/+1)_above_the_valence_band_eV": [6.038, 6.042, 6.014]}}, "run_times": ["HSE06 relaxation and search for lower states of the perfect supercell, in the DFT code (190 atoms): 35 s on one H200.", "HSE06 relaxation and search for lower states, in the DFT code, 2 runs (190 atoms): 30 to 38 s each on one H100.", "HSE06 relaxations and searches for lower states under strain of the perfect supercell, in the DFT code (190 atoms): 43 s on one H100.", "HSE06 relaxations and searches for lower states under strain of the perfect supercell, in the DFT code, 4 runs (190 atoms): 38 to 74 s each on one H200.", "HSE06 relaxations and searches for lower states under strain, in the DFT code, 2 runs (190 atoms): 182 to 332 s each on one H100.", "DD-r²SCAN relaxation and search for lower states of the perfect supercell, in the DFT code (190 atoms): 36 s on one H200.", "DD-r²SCAN relaxation and search for lower states, in the DFT code, 2 runs (190 atoms): 40 to 60 s each on one H100.", "r²SCAN relaxation and search for lower states of the perfect supercell, in the DFT code (190 atoms): 118 s on 8 vCPUs (AMD EPYC).", "r²SCAN relaxation and search for lower states, in the DFT code, 2 runs (190 atoms): 193 to 320 s each on 8 vCPUs (AMD EPYC 9755)."]}